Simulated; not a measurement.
{"property": "migration barrier, by several methods", "host": "InGaAs2", "host_structure": "ordered zinc-blende", "defect": "interstitial Ar", "charge": 0, "unpaired_electrons": 0, "definition": "The highest point of the lowest path that was found on which the guest can travel without end in at least one direction, counted from the defect's lowest form (a form is a relaxed local minimum), at a fixed charge and spin. As for diffusion in equilibrium, the path needn't pass through that form, though a guest that starts there has to get out of it first. The guest may take a host atom's site while that atom stays beside it (within 3.3 Å for the lowest form, unless the path has a lower one, and about 4.7 Å on the way, or 0.3 Å more in the larger cell). It leaves out the energy to form the defect, and any trapping at others. That path is r²SCAN's, for travel within the (0 0 1) plane. Only this charge was tried. It needn't be the stable one at a given Fermi level.", "in_every_method": "The structures are r²SCAN's, in fixed supercells on the host's r²SCAN lattice, and the other methods' values are at those. A method shares the doubts of those that it builds on. There is no zero-point, thermal or spin–orbit term, and the two functionals have no added dispersion term. The values are for supercells with no spin polarisation, and a state with opposite moments on two parts of the defect can be lower.", "check_against_measurements": "The measured barriers were of guests and vacancies, mostly in silicon, all under 2.1 eV, and none of a halogen. RPA+ and CCSD(T) came no nearer than r²SCAN. The search can miss a lower form or path, which no later method would mend, and a measured barrier can include trapping or be along a harder direction.", "methods": [{"method": "r²SCAN", "program": "dft", "how": "Plane-wave PAW DFT, on the host's r²SCAN lattice, with the supercell fixed and all atoms free. Forms were relaxed from many starts and joined by climbing-image elastic bands, in r²SCAN at 420 eV, in 64 sites with 2×2×2 k-points. The search then went on from its low forms and hops in 144 sites with one mean-value k-point. In all it took 104 relaxations and 54 bands in r²SCAN. r²SCAN's barrier is from single points on the deciding structures, at 520 eV with 2×2×2 k-points. Those runs were made earlier, and aren't among the times below.", "known_error": "It missed 20 measured barriers in covalent semiconductors by 0.11 eV on average (at worst 0.75 too low).", "doubts": ["Some of these results are doubtful; see the notes after them."], "barrier_eV": 0.83, "notes_on_the_results": {"doubts": ["In r²SCAN, at the highest saddle, a mostly filled level lies 0.19 eV above the host's conduction edge, so with that method's gap the defect may not hold this charge there."]}}, {"method": "HSE06", "program": "dft", "how": "r²SCAN's value, plus the change from r²SCAN to HSE06 in self-consistent single points, in 64 sites at 520 eV with 2×2×2 k-points.", "known_error": "It missed 20 measured barriers in covalent semiconductors by 0.14 eV on average (at worst 0.76 too low).", "barrier_eV": 0.87}, {"method": "RPA+ on r²SCAN's orbitals", "program": "dft", "how": "r²SCAN's value, plus the change from r²SCAN to exact exchange with random-phase correlation and a local short-range correction, evaluated once on r²SCAN's orbitals. That is for the whole cell of 64 sites at 500 eV, without the cores' correlation, at the one k-point (½, ½, 0).", "known_error": "It missed 19 measured barriers in covalent semiconductors by 0.11 eV on average (at worst 0.78 too low). Another k-point moved its change by up to 0.24 eV in a test with a small gap, and by 0.03 or less in four others.", "barrier_eV": 0.84, "each_run_with_its_scf": ["35.5 minutes on 32 vCPUs, with 27 GiB", "36.5 minutes on 32 vCPUs, with 27 GiB"]}, {"method": "RPA+ on HSE06's orbitals", "program": "dft", "how": "HSE06's value, plus the change from HSE06 to exact exchange with random-phase correlation and a local short-range correction, evaluated once on HSE06's orbitals. That is for the whole cell of 64 sites at 500 eV, without the cores' correlation, at the one k-point (½, ½, 0).", "known_error": "It missed 20 measured barriers in covalent semiconductors by 0.11 eV on average (at worst 0.77 too low). Other k-points moved its change by up to 0.05 eV in five hops in Si and Ge.", "doubts": ["Some of these results are doubtful; see the notes after them."], "barrier_eV": 0.85, "each_run_with_its_scf": ["49.3 minutes on 60 vCPUs, with 49 GiB", "67.7 minutes on 60 vCPUs, with 49 GiB"], "notes_on_the_results": {"doubts": ["The program warned of gap_may_close, as given below."]}}, {"method": "CCSD(T) embedded in RPA+", "program": "dft", "how": "The value in RPA+ on HSE06's orbitals, plus the change when coupled cluster with singles, doubles and perturbative triples replaces it for a region around the defect, in the same cell and at the same k-point. It keeps about 8 to 11 virtual natural orbitals for each occupied one, with an MP2 correction for more. The rest of the crystal stays in RPA+.", "known_error": "It missed 20 measured barriers in covalent semiconductors by 0.11 eV on average (at worst 0.73 too low). A larger region or more virtual orbitals moved it by up to 0.03 eV in five simple closed-shell hops.", "why_null": "It wasn't run, since a region of whole shells, with all the nearest neighbours of the atoms that change, would have over about 48 occupied orbitals, the limit that was set for these machines' memory.", "barrier_eV": null}], "warnings_in_those_runs": {"gap_may_close": "In an SCF for embedding: The band gap may be spurious or overestimated because this calculation uses exact exchange with too few k-points."}, "structures": {"about": "r²SCAN's places in the smaller cell, in Å, of the atoms near the change, at the minimum and then at the saddle, where like atoms are paired by nearness. The saddle needn't lie beside the minimum, so the arrows needn't show a single hop, and an atom's periodic image may be nearer to the guest than the place that is shown.", "unit_cell_ang": [[4.153, 0.0, 0.0], [0.0, 4.153, 0.0], [0.0, 0.0, 5.924]], "supercell_ang": [[0.0, 0.0, 11.847], [8.305, 8.305, 5.924], [-8.305, 8.305, -5.924]], "atoms": ["Ar 0.00 0.00 0.00 → 0.29 0.62 0.15", "Ga 0.00 2.18 1.65 → -0.73 2.12 2.06", "As 2.15 2.11 0.19 → 2.87 2.09 -0.32", "Ga 4.18 2.09 1.55 → 4.28 2.08 1.54", "As 0.00 4.24 2.96 → -0.02 4.22 2.98", "As -2.15 2.10 0.19 → -2.36 2.11 0.21", "As 0.00 0.00 3.02 → -0.13 -0.05 3.13", "In 2.07 4.14 -1.43 → 2.10 4.19 -1.46", "In 2.29 0.00 -1.53 → 2.38 -0.10 -1.63", "Ga 0.00 -2.18 1.65 → -0.02 -2.09 1.58", "In -2.29 0.00 -1.54 → -2.14 0.01 -1.50", "As 2.15 -2.11 0.19 → 2.11 -2.05 0.19", "As -2.15 -2.11 0.19 → -2.05 -2.03 0.14", "As 0.00 0.00 -3.06 → 0.05 -0.02 -3.03"]}, "run_times": ["r²SCAN single point, in the DFT code, 2 runs (65 atoms): 30 to 35 s each on 16 vCPUs (AMD EPYC).", "HSE06 single point, in the DFT code, 2 runs (65 atoms): 212 to 227 s each on 16 vCPUs (AMD EPYC).", "RPA+ single point on r²SCAN's orbitals, in the DFT code, 2 runs (65 atoms): 2,128 to 2,192 s each on 32 vCPUs (AMD EPYC).", "RPA+ single point on HSE06's orbitals, in the DFT code, with no result, 2 runs (65 atoms): 1,096 to 1,252 s each on 32 vCPUs (AMD EPYC).", "RPA+ single point on HSE06's orbitals, in the DFT code, 2 runs (65 atoms): 2,959 to 4,061 s each on 60 vCPUs (Intel Xeon)."]}